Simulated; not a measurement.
{"property": "local vibrational modes of a defect", "host": "silicon", "formula": "Si", "defect": "Sn on a site of Si paired with an interstitial C", "symbol": "Sn_Si–C_i", "charge": "-1", "space_group_of_the_host": "Fd-3m", "series": ["Local modes of an interstitial C paired with another defect, in silicon", "Local modes of Sn_Si–C_i in silicon, by charge", "Local modes of Sn_Si–C_i(-1) across hosts"], "method": "Every value is calculated by DFT, and not measured, in the plane-wave PAW program VASP 6.6.1, and is in the meta-GGA r²SCAN unless it's under another method's name. The cell has 216 sites, on the lattice of r²SCAN in our DFT code, with one mean-value k-point, a cutoff of 500 eV and the PAW files C_GW_new, Si and Sn_d. Its charge has a uniform background, and its forces no correction for that. Each run began with a rough one in PBEsol, from neutral atoms, whose mismatch in charge can set off a BRMIX warning there. The form and spin that it starts from were the lowest at this charge in HSE06, in a search of many sites, shapes and spins in our DFT code, on an earlier build, in which this charge is stable for some Fermi levels. That leaves out states whose carrier spreads into the host's bands. Such a search misses a lower form in about 4% of cases. r²SCAN relaxed that start, and moved the light atom (C#1) by ±0.02 Å along three axes. The other force constants began as the perfect supercell's in r²SCAN, with guessed springs for new bonds. Those that a local mode needs were then calculated, by further moves along it, until at least 95% of it lay along calculated moves. That analysis is by our own code. To compare methods, r²SCAN, the screened hybrid HSE06 and the GGAs PBEsol and RPBE were each set to relax the defect in a cell of 64 sites with one k-point, and to move it there along the highest of those modes, up to three (only the highest of a degenerate set), allowing for a small change in their shape. All keep that one lattice. Each method's own would change its values. There is no dispersion term, spin–orbit coupling, temperature or zero-point expansion of the lattice.", "lab_check": "For modes of heavier atoms, r²SCAN passed a check against 45 measured lines in semiconductors, with none in an oxide. It found no mode for one. Its harmonic values of the rest were 2.0% off on average and 9% at worst, and its changes between defects in one host were 8% off, with the right sign in 269 of the 270 that were over 3%. HSE06 was about 2% off, and PBEsol and RPBE 3 to 4% too low. Over both H and heavier atoms, 45 isotope shifts were 4.6% off. Most of the measured lines were read in abstracts, reviews and tables, and no mode in a gap of the host's bands was among them.", "known_error": "In four defects in silicon, a 2×2×2 k-mesh changed the local modes in this cell by at most 1.3%. But it changed the two of H beside Pt by 6% and 25%, and H beside Ag didn't converge on it, so a defect with a deep level and a soft bond can be much further off. Harder PAW files at 950 eV changed 115 defects' modes by 0.5% on average and 7% at most. Moving every atom changed three defects' by at most 0.2%. A mode near a band's edge can count as local in one cell and not in another, and one can be missed if it's weakly localised, above all in a gap, or if it lies mostly on a displaced neighbour. Under 1,000 cm⁻¹ HSE06's values, which come from its forces, are now and then rough. ", "definitions": "A local mode here lies outside the perfect crystal's phonon bands (over 1% above their top, or in a gap and 2.5% clear of them), and has at least 30% of its kinetic energy on the light atoms and their neighbours. The defect's other atoms may have modes of their own, which are given apart, and only where they were calculated and lie over 2% above the bands. The point group is that of the atoms within about 3 Å of the defect, to 0.05 Å. Modes that it makes degenerate are given as one, at their mean, since the cell's shape and its k-points can split them, and can lower the point group too. Wavenumbers are harmonic unless they're called anharmonic, and are for each element's commonest isotope. Whether a mode shows in infrared absorption or Raman scattering isn't calculated. A light atom's force constants and own wavenumbers are with every other atom held, along its three principal axes, and aren't lines of a spectrum. Its quartiles are those of the wavenumbers among which its kinetic energy along that axis is shared once all atoms move. Inside the host's bands these are rough, since they rest mostly on the perfect crystal's force constants, and are no sharp lines. A small v is a vacancy.", "notes": ["In the search this charge was stable over less than 0.15 eV of Fermi levels in HSE06, so it may not occur in equilibrium.", "PBEsol has no value for a mode that may mix strongly with others in that method, or that it found unstable."], "structure_in_r²SCAN": {"shape": "One C lies between the sites, with 3 Si at 1.76 to 1.79 Å. One Sn lies 0.33 Å from a 4-fold site of Si, with 5 Si at 2.55 to 3.25 Å. Those two atoms are 3.79 Å apart. Of the host's other atoms, these have drawn apart: Si–Si from 2.36 to 3.10 Å.", "point_group": "Cs", "atoms_Å": {"C#1": "0.000 0.000 0.000", "Si#2": "-0.317 0.320 1.706", "Si#3": "-1.168 1.178 -0.664", "Si#4": "1.218 -1.209 -0.505", "Sn#5": "-2.572 2.571 1.059", "Si#6": "-1.553 -1.344 2.679", "Si#7": "1.351 1.549 2.680"}, "largest_force_left_eV/Å": 0.007}, "electrons_in_r²SCAN": {"net_spin_μB": 1, "moments_in_the_atoms'_spheres_μB": {"Si#2": 0.14}, "least_gap_within_one_spin_at_the_k_point_eV": 0.36, "energies_of_other_net_spins_above_it_unrelaxed_with_64_sites_and_one_k_point_eV": {"3 μB": 0.7}}, "top_of_the_host's_phonon_bands_in_r²SCAN": "519 cm⁻¹, from the force constants of a perfect cell of 216 sites.", "local_modes": [{"r²SCAN_wavenumber_cm⁻¹": 1035, "degeneracy": 1, "lies": "99% above the host's phonon bands", "shares_of_its_kinetic_energy": {"C#1": 0.82, "Si#4": 0.08, "Si#3": 0.05, "Si#2": 0.04}, "moves_for_a_longest_of_1": {"C#1": "-0.67 0.66 0.33", "Si#2": "0.02 -0.02 -0.14", "Si#3": "0.11 -0.11 0.06", "Si#4": "0.14 -0.14 -0.06"}, "changes_of_bonds_with_those_moves": {"C#1–Si#2": -0.71, "C#1–Si#3": -0.92, "C#1–Si#4": 1.2}, "direction_of_C#1's_move": "16° from a ⟨111⟩ direction", "isotopes_in_r²SCAN": [{"change": "¹³C in place of ¹²C at C#1", "wavenumber_cm⁻¹": 1001, "shift_cm⁻¹": -33.4}], "by_method_with_64_sites_and_one_k_point_cm⁻¹": {"r²SCAN": 1055, "HSE06": 1063, "PBEsol": 1040, "RPBE": 1042}, "methods'_range_as_%_of_their_mean": 2.2}, {"r²SCAN_wavenumber_cm⁻¹": 864, "degeneracy": 1, "lies": "66% above the host's phonon bands", "shares_of_its_kinetic_energy": {"C#1": 0.74, "Si#2": 0.18, "Si#3": 0.07}, "moves_for_a_longest_of_1": {"C#1": "-0.24 0.25 -0.94", "Si#2": "-0.05 0.04 0.32", "Si#3": "0.13 -0.13 0.09"}, "changes_of_bonds_with_those_moves": {"C#1–Si#2": 1.14, "C#1–Si#3": -0.87}, "direction_of_C#1's_move": "20° from a ⟨100⟩ direction", "isotopes_in_r²SCAN": [{"change": "¹³C in place of ¹²C at C#1", "wavenumber_cm⁻¹": 839, "shift_cm⁻¹": -25.1}, {"change": "³⁰Si in place of ²⁸Si at Si#2", "wavenumber_cm⁻¹": 858, "shift_cm⁻¹": -5.2}], "by_method_with_64_sites_and_one_k_point_cm⁻¹": {"r²SCAN": 862, "HSE06": 873, "PBEsol": 826, "RPBE": 826}, "methods'_range_as_%_of_their_mean": 5.6}, {"r²SCAN_wavenumber_cm⁻¹": 534, "degeneracy": 1, "lies": "3% above the host's phonon bands", "motion": "It's mostly a motion of other atoms, with under a tenth of its kinetic energy on C#1.", "shares_of_its_kinetic_energy": {"Si#2": 0.44, "Si#7": 0.23, "Si#6": 0.21}, "moves_for_a_longest_of_1": {"C#1": "-0.08 -0.07 0.02", "Si#2": "0.69 0.72 0.11", "Si#3": "-0.10 0.10 -0.08", "Si#4": "0.11 -0.13 -0.06", "Si#6": "-0.28 -0.62 0.09", "Si#7": "-0.63 -0.32 -0.12"}, "changes_of_bonds_with_those_moves": {"C#1–Si#3": 0.16, "C#1–Si#4": 0.19}, "by_method_with_64_sites_and_one_k_point_cm⁻¹": {"r²SCAN": 537, "HSE06": 543, "RPBE": 525}, "methods'_range_as_%_of_their_mean": 3.4}, {"r²SCAN_wavenumber_cm⁻¹": 528, "degeneracy": 1, "lies": "2% above the host's phonon bands", "motion": "It's mostly a motion of other atoms, with under a tenth of its kinetic energy on C#1.", "shares_of_its_kinetic_energy": {"Si#4": 0.32, "Si#3": 0.26, "Si#2": 0.15, "Si#6": 0.04}, "moves_for_a_longest_of_1": {"C#1": "-0.01 0.03 0.16", "Si#2": "-0.22 -0.10 0.65", "Si#3": "-0.59 0.49 -0.48", "Si#4": "0.67 -0.68 -0.30", "Si#6": "0.13 0.30 -0.14", "Si#7": "-0.01 0.00 -0.09"}, "changes_of_bonds_with_those_moves": {"C#1–Si#2": 0.48, "C#1–Si#3": 0.92, "C#1–Si#4": 1.07}}], "light_atoms_in_r²SCAN": [{"atom": "C#1", "neighbours_Å": {"Si#2": 1.764, "Si#3": 1.786, "Si#4": 1.788}, "principal_axes": [{"axis": "-0.67 0.67 0.32", "force_constant_eV/Å²": 39.4, "own_wavenumber_cm⁻¹": 945, "quartiles_cm⁻¹": [1030, 1030, 1030]}, {"axis": "-0.22 0.23 -0.95", "force_constant_eV/Å²": 25.2, "own_wavenumber_cm⁻¹": 756, "quartiles_cm⁻¹": [470, 860, 860]}, {"axis": "0.71 0.71 0.01", "force_constant_eV/Å²": 1.94, "own_wavenumber_cm⁻¹": 210, "quartiles_cm⁻¹": [140, 210, 240]}]}], "bonds_by_method_with_64_sites_and_one_k_point_Å": {"mean from C#1 to Si#2, Si#3 and Si#4": {"r²SCAN": 1.775, "HSE06": 1.773, "PBEsol": 1.785, "RPBE": 1.786}}, "host_crystal": {"primitive_cell_Å": ["0.0000 2.7221 -2.7221", "-2.7221 -2.7221 0.0000", "0.0000 2.7221 2.7221"], "supercell_matrices": {"216 sites": [[-3, -6, -3], [-3, 0, 3], [-3, 0, -3]], "64 sites": [[-2, -4, -2], [-2, 0, 2], [-2, 0, -2]]}}, "run_times": ["r²SCAN relaxation, force constants and local modes, in VASP, in the main cell (217 atoms): 27,916 s on 32 vCPUs (AMD EPYC).", "r²SCAN relaxation and displacements, in VASP, in the small cell (65 atoms): 688 s on 16 vCPUs (AMD EPYC).", "HSE06 relaxation and displacements, in VASP, in the small cell (65 atoms): 1,190 s on 32 vCPUs (AMD EPYC).", "PBEsol relaxation and displacements, in VASP, in the small cell (65 atoms): 486 s on 16 vCPUs (AMD EPYC).", "RPBE relaxation and displacements, in VASP, in the small cell (65 atoms): 385 s on 16 vCPUs (AMD EPYC).", "r²SCAN single point at another spin, in VASP, in the small cell (65 atoms): 52 s on 16 vCPUs (AMD EPYC)."]}